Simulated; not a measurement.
{"formula": "FrNdSe2", "space_group": "R-3m", "property": "effective masses", "method": {"name": "r²SCAN+rVV10 without spin–orbit coupling or phonons, as the bare bands' conductivity masses, averaged over each edge's carriers at 300 K", "program": "Our DFT code and BoltzTraP2 26.3.1", "known_error": "We have no test with 4f electrons in the core, and in our tests against HSE06 with spin–orbit coupling, r²SCAN's mean masses were 8% off for the electrons of 12 semiconductors and 13% off for the holes of nine, which were mostly too light."}, "notes": ["A carrier's mass is the harmonic mean over directions.", "The distance to the next band is the least at one k-point, among the states within 0.1 eV of the edge.", "Spin–orbit coupling on its heavy atoms can change the masses markedly.", "Real 4f levels, which are left out, can lie within the gap, and then take the place of a band edge.", "Spin–orbit coupling splits a degenerate valence top, and can make the holes' density-of-states mass lighter.", "Coordinates of k are in the reciprocal axes of the conventional cell.", "The remaining notes are on the crystal's structure and ground state.", "Nearly all the compounds of Fr from which the hull is built are copies of like elements' compounds, so a missing competing phase is likelier than usual.", "Nd is calculated as trivalent, with its 4f electrons held in the core, so their moment and levels are left out. Its PAW file is pslibrary's, regenerated with an added f projector that was set by agreement with VASP.", "The gap in r²SCAN+rVV10 is usually too narrow, but the 4f levels that are left out, above all Pr's and Tb's, can really lie inside a wide gap, and make the real one narrower still.", "With spin–orbit coupling a gap in r²SCAN+rVV10 is usually too narrow, so it needn't be nearer the real one than the gap without.", "The ground state's values with spin–orbit coupling are our DFT code's without it, plus the changes that VASP finds in r²SCAN, since our DFT code can't add it with our PAW files that hold 4f electrons in the core."], "caution": "The crystal's structure or ground state is in some doubt; see the notes after the results.", "structure": {"cell": {"a": 4.359, "c": 25.53}, "sites": [["Fr", "3a", 0, 0, 0], ["Nd", "3b", 0, 0, 0.5], ["Se", "6c", 0, 0, 0.2294]], "relaxed_in": "r²SCAN+rVV10", "starting_structure": "a guess, made by putting other elements into another crystal's structure, with its cell estimated from like compounds, by learned potentials and a fit to DFT's volumes"}, "values": {"electron_mass_mₑ": 0.48, "electron_masses_by_direction_mₑ": {"in the ab plane": 0.44, "along c": 0.59}, "electron_density_of_states_mass_mₑ": 1.2, "effective_density_of_conduction_states_at_300_K_per_cm3": 3.2e+19, "conduction_bottom_at": "zone-boundary point k = (0, 0.5, 1)", "distance_to_the_next_conduction_band_eV": 2.09, "hole_mass_mₑ": 0.86, "hole_masses_by_direction_mₑ": {"in the ab plane": 0.62, "along c": 3.9}, "hole_density_of_states_mass_mₑ": 1.7, "effective_density_of_valence_states_at_300_K_per_cm3": 5.7e+19, "valence_top_at": "Γ", "distance_to_the_next_valence_band_eV": 0.0}, "ground_state": {"method": "r²SCAN+rVV10", "program": "our DFT code", "energy_above_hull_meV_per_atom": 0, "magnetic_order_without_4f_moments": "none"}, "notes_on_the_results": {"notes": ["Two bands meet at the valence top, to within 5 meV.", "The remaining notes are on the crystal's structure and ground state.", "The ground state's band edges weren't searched for again with spin–orbit coupling, so its gap with that may be too wide."]}, "run_times": {"this_property": ["Our DFT code, r²SCAN+rVV10 single point with band energies, 4 runs (4 atoms, 81 k-points): from 12 s (bands at 50 k-points) to 32 s (bands at 254 k-points) on 4 vCPUs (Intel Xeon), summing to 1.8 min.", "Our DFT code, r²SCAN+rVV10 single point with band energies, 2 runs (4 atoms, 81 k-points, bands at 320 k-points): 4 to 11 s each on 16 vCPUs.", "BoltzTraP2, band interpolation and Boltzmann transport (4 atoms, 4 bands, 752 irreducible k-points): 29 s on 4 vCPUs (AMD EPYC).", "Together these used 13 vCPU-minutes."]}}